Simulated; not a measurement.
{"material": "C2/c SrAl₄O₇(100) on R-3m Sr₃P₂O₈(0001)", "family": "junctions of semiconductors and insulators", "design": {"substrate": "Sr3P2O8", "film": "SrAl4O7", "fit": 1}, "method": "One abrupt interface between two stoichiometric slabs in vacuum, at 0 K, with the film strained to the substrate. Indices are on the axes of each space group's standard setting. Each crystal was relaxed beforehand in r²SCAN+rVV10 in VASP. The learned potential PET-MAD ranked its faces and endings, and with D3 chose the arrangement, and but for magnetic metals and some other magnets set the film's thinning and inner displacements and each slab's far face, which DFT holds as they are. r²SCAN+rVV10 in our DFT code (PAW, 480 eV, dipole correction) relaxed up to 6 Å on each side of the interface, and the same atoms of each slab alone, for up to three pairs of endings. The values are those of the pair with the highest work of separation less the cost of its two cuts, which is the potential's less what the bare slabs gain in DFT. Band edges are those of the unstrained bulk crystals in HSE06, plus any spin–orbit shift from r²SCAN in VASP, lined up by the atoms' potentials in each slab's middle, and followed to the interface along any field there.", "check_against_measurements": {"summary": "The valence offsets were compared with published measurements on 103 pairs, whatever face was measured, and the conduction offsets on 40, many of them derived from measured gaps. They were 0.91 and 0.93 eV off (root mean square). Half of the valence offsets were within 0.38 eV, but 19 missed by over 1 eV, and the worst by 3.9 eV. Sorted afterwards, those with a face that is said to be made neutral by a partly filled plane, or with a warning of a field, did no better than predicting no change, and those with a gap of over 6 eV were about 1.2 eV off. The work and the dipole are unchecked. About a fifth of the library was added after this comparison: most of its magnets, ordered alloys and semimetals, every crystal of over 24 atoms, and those with Pr, Nd or a noble gas.", "properties": {"valence offset": {"bar": "missed, with a mean error in a change of 0.92 eV, against a bar of 0.35 and 1.76 for predicting no change", "least_change_taken_as_resolved": "0.95 eV"}, "conduction offset": {"bar": "missed, with a mean error in a change of 0.70 eV, against a bar of 0.35 and 1.42 for predicting no change", "least_change_taken_as_resolved": "0.95 eV"}}}, "known_limit": "Our DFT code often warns that a k-mesh, which is shifted off Γ, lacks the crystal's symmetry. For 107 bulk crystals with that warning, the HSE06 gaps were within 0.1 eV of VASP's. Its effect on the slabs is untested.", "warnings": ["Nothing tests how far the two crystals would react in time, or whether this interface could be grown. Other faces, endings or oxygen contents can give very different values."], "caution": "Some of these results are doubtful; see the notes after them.", "substrate": {"formula": "Sr3P2O8", "space_group": "R-3m", "lattice_lengths_A": [5.363, 5.363, 19.742], "face": "(0001)", "cells_in_the_ending": 1, "outer_planes_before_relaxing": "Sr, O₃ at 0.5 Å, P at 1.1 Å, SrO₂ at 2.5 Å", "on_the_relaxed_bare_face": "each element's outermost atom lies at a depth of 0.0 Å for Sr, 0.3 Å for O and 0.9 Å for P", "hse06_gap_eV": 7.53, "r2scan_rvv10_gap_without_spin_orbit_coupling_eV": 6.48, "spin_orbit_coupling_included": true, "bare_ionisation_energy_eV": 5.41, "bare_electron_affinity_eV": -2.12}, "film": {"formula": "SrAl4O7", "space_group": "C2/c", "lattice_lengths_A": [13.008, 9.011, 5.534], "face": "(100)", "cells_in_the_ending": 1, "outer_planes_before_relaxing": "SrO, Al₂O₄ at 1.5 Å, Al₂O₂ at 2.2 Å (the cut goes through a plane of Sr₂O₂, and leaves it partly filled, with SrO)", "on_the_relaxed_bare_face": "each element's outermost atom lies at a depth of 0.0 Å for O, 0.3 Å for Sr and 1.1 Å for Al", "note": "The lattice lengths are the unstrained crystal's, and the bare levels the strained film's.", "hse06_gap_eV": 5.59, "r2scan_rvv10_gap_without_spin_orbit_coupling_eV": 4.42, "spin_orbit_coupling_included": true, "bare_ionisation_energy_eV": 6.4, "bare_electron_affinity_eV": 0.8}, "fit": "1 cell of SrAl₄O₇(100) on 2 of Sr₃P₂O₈(0001), with [001] along [1-210], in 49.8 Å² and 150 atoms; the film is strained by +3.1% and −3.1% in the plane and +0.1% along its normal", "values": {"valence_offset_eV": 0.03, "conduction_offset_eV": -1.91, "work_of_separation_J_per_m2": 1.1, "shortest_distance_across_A": 2.37, "interface_dipole_eV": 1.02, "alignment": "between types I and II, as the two valence edges are nearly level"}, "standard_errors": {}, "definitions": {"valence_offset_eV": "The film's valence edge less the substrate's.", "conduction_offset_eV": "The film's conduction edge less the substrate's.", "work_of_separation_J_per_m2": "The energy to part the interface into two relaxed slabs, with the film still strained.", "shortest_distance_across_A": "The shortest distance between an atom of the substrate and one of the film.", "interface_dipole_eV": "How far joining raises the film's levels against the substrate's, from where a common vacuum level puts them."}, "search": ["the learned potential PET-MAD, with D3's dispersion, relaxed 32 placings, and has a work of separation of 1.12 J/m² for this one", "Sr₃P₂O₈ ends, before relaxing and in one cell of its face, in Sr, O₃ at 0.5 Å, P at 1.1 Å, SrO₂ at 2.5 Å", "SrAl₄O₇ ends, before relaxing and in one cell of its face, in SrO, Al₂O₄ at 1.5 Å, Al₂O₂ at 2.2 Å (the cut goes through a plane of Sr₂O₂, and leaves it partly filled, with SrO)"], "other_endings": [], "bonding": "shortest distance across 2.37 Å (O–Sr, the film's atom first); contacts within 1.17 times their covalent radii and 0.7 Å of both atoms' shortest: O–Sr 6.0 per nm² at 2.37–2.82 Å, Sr–O 6.0 per nm² at 2.49–2.58 Å, Al–Sr 2.0 per nm² at 3.41 Å", "structure": {"cell_A": [[5.363, 0.0, 0.0], [0.0, 9.289, 0.0], [0.0, 0.0, 51.2]], "symbols": "Sr O O O P O Sr O P O O O Sr Sr O O O P O Sr O P O O O Sr Sr O O O P O Sr O P O O O Sr Sr O O O P O Sr O P O O O Sr Sr O O O P O Sr O P O O O Sr Sr O O O P O Sr O P O O O Sr Sr O O O Al Al O O Al Al O O O O Al Al O O Al Al O O Sr Sr O O O O Al Al O O Al Al O O O O Al Al O O Al Al O O Sr Sr O O O O Al Al O O Al Al O O O O Al Al O O Al Al O O Sr O", "substrate_atoms": 78, "positions_from_the_learned_potential_A": [[0.0, 9.29, 6.73], [3.94, 2.27, 7.11], [1.43, 2.28, 7.11], [2.67, 0.1, 7.1], [2.68, 1.55, 7.64], [5.36, 9.28, 9.04], [0.0, 3.1, 9.05], [2.68, 1.54, 9.18], [5.36, 9.29, 10.57], [1.42, 3.92, 11.09], [3.94, 3.91, 11.09], [0.0, 1.46, 11.08], [2.68, 1.55, 11.61], [-0.0, 3.1, 13.16], [1.26, 0.73, 13.7], [4.11, 0.73, 13.7], [2.68, 3.19, 13.7], [2.68, 4.64, 14.23], [0.0, 3.1, 15.59], [2.68, 1.55, 15.67], [2.68, 4.64, 15.76], [0.0, 3.1, 17.12], [4.11, 2.37, 17.65], [1.26, 2.37, 17.65], [-0.0, 4.55, 17.65], [2.68, 4.64, 18.19], [2.68, 1.55, 19.74], [1.23, 3.83, 20.18], [4.06, 3.8, 20.22], [5.36, 1.64, 20.28], [5.35, 3.11, 20.73], [2.58, 1.48, 22.27], [0.18, 9.24, 22.3], [0.02, 3.21, 22.25], [2.77, 1.5, 23.8], [1.79, 0.52, 24.48], [4.21, 1.08, 24.2], [2.56, 2.94, 24.3], [5.29, 3.41, 24.58], [2.68, 4.64, 6.73], [1.26, 6.91, 7.11], [4.12, 6.93, 7.11], [5.35, 4.75, 7.1], [5.36, 6.19, 7.64], [2.68, 4.64, 9.04], [2.68, 7.75, 9.05], [5.36, 6.18, 9.18], [2.68, 4.64, 10.57], [4.1, 8.56, 11.09], [1.26, 8.56, 11.09], [2.68, 6.1, 11.08], [5.36, 6.19, 11.61], [2.68, 7.74, 13.16], [3.94, 5.37, 13.7], [1.42, 5.37, 13.7], [-0.0, 7.84, 13.7], [5.36, 9.29, 14.23], [2.68, 7.74, 15.59], [5.36, 6.19, 15.67], [5.36, 9.29, 15.76], [2.68, 7.74, 17.12], [1.42, 7.02, 17.65], [3.94, 7.02, 17.65], [2.68, 9.19, 17.65], [-0.0, 9.29, 18.19], [5.36, 6.19, 19.74], [3.97, 8.47, 20.34], [1.47, 8.48, 20.26], [2.7, 6.28, 20.32], [2.7, 7.75, 20.85], [5.35, 6.48, 22.12], [2.58, 4.56, 22.25], [2.62, 7.76, 22.38], [5.28, 6.3, 23.63], [4.03, 5.51, 24.04], [1.16, 5.53, 24.12], [5.24, 7.67, 24.35], [2.59, 7.34, 24.94], [2.88, 0.65, 44.17], [1.83, 7.69, 44.47], [4.3, 2.35, 43.39], [1.75, 2.78, 43.56], [0.56, 7.93, 43.2], [2.83, 6.68, 43.38], [0.83, 0.31, 42.86], [3.53, 5.15, 43.46], [0.47, 2.02, 42.72], [3.16, 3.58, 42.92], [4.13, 7.86, 42.73], [1.41, 6.67, 42.29], [0.33, 2.49, 41.01], [3.0, 3.39, 41.08], [4.12, 8.31, 40.86], [1.45, 6.63, 40.57], [3.63, 0.62, 40.39], [1.04, 5.1, 39.9], [4.11, 2.29, 40.19], [1.49, 3.46, 40.11], [0.27, 7.84, 40.12], [3.0, 7.21, 40.09], [4.45, 5.72, 38.63], [1.77, 9.2, 38.63], [4.45, 3.02, 38.63], [1.77, 2.61, 38.63], [0.58, 7.11, 37.15], [3.26, 7.81, 37.15], [2.15, 3.4, 37.12], [4.83, 2.22, 37.12], [2.64, 5.06, 37.04], [5.32, 0.56, 37.04], [2.12, 6.64, 36.51], [4.8, 8.28, 36.51], [0.58, 3.32, 36.25], [3.26, 2.3, 36.25], [2.03, 6.95, 34.75], [4.71, 7.97, 34.75], [0.48, 3.63, 34.49], [3.16, 2.0, 34.49], [5.33, 5.21, 33.95], [2.65, 0.42, 33.96], [0.45, 6.87, 33.88], [3.13, 8.05, 33.88], [2.03, 3.16, 33.84], [4.71, 2.46, 33.84], [0.83, 1.07, 32.37], [3.52, 4.55, 32.37], [0.84, 7.66, 32.37], [3.52, 7.25, 32.37], [2.31, 2.44, 30.97], [4.94, 3.08, 30.96], [3.93, 7.98, 30.82], [1.19, 6.86, 30.86], [4.33, 0.38, 30.7], [1.57, 5.2, 31.1], [3.81, 1.97, 30.23], [1.14, 3.65, 30.52], [2.39, 7.75, 29.91], [5.07, 6.98, 29.83], [3.67, 2.5, 28.44], [1.12, 3.57, 28.8], [2.26, 8.23, 28.21], [4.94, 6.73, 27.99], [1.77, 0.59, 28.04], [4.48, 5.14, 27.49], [1.94, 2.28, 27.87], [5.0, 3.56, 27.84], [3.77, 7.92, 27.39], [1.08, 7.34, 27.3], [5.36, 0.17, 26.22], [0.58, 2.57, 26.7]], "relaxed_positions_A": [[0.0, 9.29, 6.73], [3.94, 2.27, 7.11], [1.43, 2.28, 7.11], [2.67, 0.1, 7.1], [2.68, 1.55, 7.64], [5.36, 9.28, 9.04], [0.0, 3.1, 9.05], [2.68, 1.54, 9.18], [5.36, 9.29, 10.57], [1.42, 3.92, 11.09], [3.94, 3.91, 11.09], [0.0, 1.46, 11.08], [2.68, 1.55, 11.61], [0.0, 3.1, 13.16], [1.26, 0.73, 13.7], [4.11, 0.73, 13.7], [2.68, 3.19, 13.7], [2.68, 4.64, 14.23], [0.0, 3.1, 15.59], [2.68, 1.55, 15.67], [2.68, 4.64, 15.76], [0.0, 3.1, 17.12], [4.11, 2.37, 17.65], [1.26, 2.37, 17.65], [0.0, 4.55, 17.65], [2.68, 4.64, 18.19], [2.68, 1.55, 19.74], [1.24, 3.83, 20.19], [4.07, 3.81, 20.23], [5.36, 1.64, 20.29], [5.35, 3.11, 20.74], [2.58, 1.49, 22.28], [0.17, 9.25, 22.29], [0.02, 3.21, 22.26], [2.77, 1.51, 23.81], [1.77, 0.53, 24.49], [4.2, 1.08, 24.21], [2.57, 2.95, 24.32], [5.3, 3.4, 24.58], [2.68, 4.64, 6.73], [1.26, 6.91, 7.11], [4.12, 6.93, 7.11], [5.35, 4.75, 7.1], [5.36, 6.19, 7.64], [2.68, 4.64, 9.04], [2.68, 7.75, 9.05], [5.36, 6.18, 9.18], [2.68, 4.64, 10.57], [4.1, 8.56, 11.09], [1.26, 8.56, 11.09], [2.68, 6.1, 11.08], [5.36, 6.19, 11.61], [2.68, 7.74, 13.16], [3.94, 5.37, 13.7], [1.42, 5.37, 13.7], [0.0, 7.84, 13.7], [5.36, 9.29, 14.23], [2.68, 7.74, 15.59], [5.36, 6.19, 15.67], [5.36, 9.29, 15.76], [2.68, 7.74, 17.12], [1.42, 7.02, 17.65], [3.94, 7.02, 17.65], [2.68, 9.19, 17.65], [0.0, 9.29, 18.19], [5.36, 6.19, 19.74], [3.97, 8.47, 20.34], [1.46, 8.48, 20.27], [2.7, 6.29, 20.34], [2.7, 7.75, 20.86], [5.35, 6.48, 22.12], [2.58, 4.55, 22.24], [2.63, 7.77, 22.39], [5.28, 6.3, 23.63], [4.04, 5.51, 24.04], [1.16, 5.53, 24.12], [5.24, 7.67, 24.35], [2.6, 7.34, 24.93], [2.88, 0.65, 44.16], [1.83, 7.69, 44.46], [4.31, 2.35, 43.39], [1.76, 2.77, 43.56], [0.56, 7.93, 43.19], [2.83, 6.68, 43.37], [0.83, 0.31, 42.86], [3.53, 5.15, 43.46], [0.47, 2.02, 42.71], [3.16, 3.58, 42.92], [4.14, 7.86, 42.73], [1.41, 6.67, 42.29], [0.33, 2.49, 41.01], [3.0, 3.39, 41.07], [4.13, 8.31, 40.85], [1.45, 6.63, 40.56], [3.63, 0.62, 40.38], [1.05, 5.1, 39.89], [4.12, 2.29, 40.19], [1.49, 3.46, 40.11], [0.27, 7.84, 40.12], [3.0, 7.21, 40.09], [4.46, 5.72, 38.62], [1.77, 9.2, 38.62], [4.46, 3.02, 38.62], [1.78, 2.61, 38.62], [0.58, 7.11, 37.15], [3.26, 7.81, 37.15], [2.16, 3.4, 37.12], [4.84, 2.22, 37.12], [2.64, 5.06, 37.04], [5.32, 0.56, 37.04], [2.13, 6.64, 36.51], [4.81, 8.27, 36.51], [0.58, 3.32, 36.24], [3.26, 2.3, 36.24], [2.03, 6.95, 34.75], [4.71, 7.97, 34.75], [0.49, 3.63, 34.48], [3.17, 2.0, 34.48], [5.34, 5.2, 33.95], [2.66, 0.42, 33.95], [0.46, 6.87, 33.88], [3.14, 8.05, 33.87], [2.03, 3.16, 33.84], [4.71, 2.46, 33.84], [0.84, 1.07, 32.37], [3.52, 4.55, 32.37], [0.84, 7.66, 32.37], [3.52, 7.25, 32.37], [2.31, 2.44, 30.97], [4.94, 3.07, 30.97], [3.93, 7.98, 30.81], [1.2, 6.85, 30.86], [4.33, 0.38, 30.7], [1.57, 5.19, 31.12], [3.8, 1.96, 30.22], [1.14, 3.65, 30.52], [2.4, 7.74, 29.91], [5.07, 6.98, 29.84], [3.67, 2.5, 28.45], [1.13, 3.57, 28.8], [2.26, 8.24, 28.21], [4.94, 6.73, 27.99], [1.77, 0.6, 28.07], [4.48, 5.14, 27.5], [1.93, 2.28, 27.88], [4.99, 3.57, 27.85], [3.77, 7.92, 27.4], [1.08, 7.34, 27.3], [5.36, 0.16, 26.22], [0.57, 2.56, 26.7]], "largest_force_eV_per_A": 0.072}, "notes_on_the_results": {"warnings": ["SrAl₄O₇'s bare levels, and so the dipole, are those of its partly filled plane, and may be far from a real surface's. So may the line-up, where the crystals hardly bond."]}, "run_times": ["structure search with the learned potential PET-MAD and D3 (150 atoms): 430 s on 16 vCPUs (AMD EPYC).", "r²SCAN+rVV10 potentials and edges of a bulk crystal in our DFT code, 2 runs (13 to 24 atoms): 6 s each on 16 vCPUs (AMD EPYC).", "HSE06 band edges of a bulk crystal in our DFT code, 2 runs (13 to 24 atoms): 11 to 15 s each on 16 vCPUs (AMD EPYC).", "r²SCAN+rVV10 relaxation of a slab in our DFT code, 3 runs (72 to 150 atoms): 39 to 132 s each on 16 vCPUs (AMD EPYC).", "r²SCAN+rVV10 single point of a slab in our DFT code, 3 runs (72 to 150 atoms): 23 to 62 s each on 16 vCPUs (AMD EPYC, Intel Xeon)."]}